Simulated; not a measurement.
{"material": "Fm-3m ZrO₂(110) on Pnma MoO₃(100)", "family": "junctions of semiconductors and insulators", "design": {"substrate": "MoO3", "film": "ZrO2 Fm-3m", "fit": 1}, "method": "One abrupt interface between two stoichiometric slabs in vacuum, at 0 K, with the film strained to the substrate. Indices are on the axes of each space group's standard setting. Each crystal was relaxed beforehand in r²SCAN+rVV10 in VASP. The learned potential PET-MAD ranked its faces and endings, and with D3 chose the arrangement, and but for magnetic metals and some other magnets set the film's thinning and inner displacements and each slab's far face, which DFT holds as they are. r²SCAN+rVV10 in our DFT code (PAW, 480 eV, dipole correction) relaxed up to 6 Å on each side of the interface, and the same atoms of each slab alone, for up to three pairs of endings. The values are those of the pair with the highest work of separation less the cost of its two cuts, which is the potential's less what the bare slabs gain in DFT. Band edges are those of the unstrained bulk crystals in HSE06, plus any spin–orbit shift from r²SCAN in VASP, lined up by the atoms' potentials in each slab's middle, and followed to the interface along any field there.", "check_against_measurements": {"summary": "The valence offsets were compared with published measurements on 103 pairs, whatever face was measured, and the conduction offsets on 40, many of them derived from measured gaps. They were 0.91 and 0.93 eV off (root mean square). Half of the valence offsets were within 0.38 eV, but 19 missed by over 1 eV, and the worst by 3.9 eV. Sorted afterwards, those with a face that is said to be made neutral by a partly filled plane, or with a warning of a field, did no better than predicting no change, and those with a gap of over 6 eV were about 1.2 eV off. The work and the dipole are unchecked. About a fifth of the library was added after this comparison: most of its magnets, ordered alloys and semimetals, every crystal of over 24 atoms, and those with Pr, Nd or a noble gas.", "properties": {"valence offset": {"bar": "missed, with a mean error in a change of 0.92 eV, against a bar of 0.35 and 1.76 for predicting no change", "least_change_taken_as_resolved": "0.95 eV"}, "conduction offset": {"bar": "missed, with a mean error in a change of 0.70 eV, against a bar of 0.35 and 1.42 for predicting no change", "least_change_taken_as_resolved": "0.95 eV"}}}, "known_limit": "Our DFT code often warns that a k-mesh, which is shifted off Γ, lacks the crystal's symmetry. For 107 bulk crystals with that warning, the HSE06 gaps were within 0.1 eV of VASP's. Its effect on the slabs is untested.", "warnings": ["Nothing tests how far the two crystals would react in time, or whether this interface could be grown. Other faces, endings or oxygen contents can give very different values."], "caution": "Some of these results are doubtful; see the notes after them.", "substrate": {"formula": "MoO3", "space_group": "Pnma", "lattice_lengths_A": [13.616, 3.687, 3.901], "face": "(100)", "cells_in_the_ending": 1, "outer_planes_before_relaxing": "O, MoO at 1.8 Å, O at 2.2 Å", "on_the_relaxed_bare_face": "each element's outermost atom lies at a depth of 0.0 Å for O and 1.7 Å for Mo", "hse06_gap_eV": 3.2, "r2scan_rvv10_gap_without_spin_orbit_coupling_eV": 2.25, "spin_orbit_coupling_included": true, "bare_ionisation_energy_eV": 9.53, "bare_electron_affinity_eV": 6.33}, "film": {"formula": "ZrO2", "space_group": "Fm-3m", "lattice_lengths_A": [5.081, 5.081, 5.081], "face": "(110)", "cells_in_the_ending": 1, "outer_planes_before_relaxing": "ZrO₂, ZrO₂ at 1.8 Å", "on_the_relaxed_bare_face": "each element's outermost atom lies at a depth of 0.0 Å for O and 0.3 Å for Zr", "note": "The lattice lengths are the unstrained crystal's, and the bare levels the strained film's.", "hse06_gap_eV": 5.0, "r2scan_rvv10_gap_without_spin_orbit_coupling_eV": 3.89, "spin_orbit_coupling_included": true, "bare_ionisation_energy_eV": 6.66, "bare_electron_affinity_eV": 1.66}, "fit": "3 cells of ZrO₂(110) on 4 of MoO₃(100), with [1-10] along [010], in 57.5 Å² and 195 atoms; the film is strained by +2.6% and +2.4% in the plane and −1.8% along its normal", "values": {"valence_offset_eV": 2.16, "conduction_offset_eV": 3.95, "work_of_separation_J_per_m2": 0.63, "shortest_distance_across_A": 2.26, "interface_dipole_eV": -0.71, "alignment": "staggered (type II), with the lower conduction edge in MoO₃ and the higher valence edge in ZrO₂"}, "standard_errors": {}, "definitions": {"valence_offset_eV": "The film's valence edge less the substrate's.", "conduction_offset_eV": "The film's conduction edge less the substrate's.", "work_of_separation_J_per_m2": "The energy to part the interface into two relaxed slabs, with the film still strained.", "shortest_distance_across_A": "The shortest distance between an atom of the substrate and one of the film.", "interface_dipole_eV": "How far joining raises the film's levels against the substrate's, from where a common vacuum level puts them."}, "search": ["the learned potential PET-MAD, with D3's dispersion, relaxed 32 placings, and has a work of separation of 0.84 J/m² for this one", "MoO₃ ends, before relaxing and in one cell of its face, in O, MoO at 1.8 Å, O at 2.2 Å", "ZrO₂ ends, before relaxing and in one cell of its face, in ZrO₂, ZrO₂ at 1.8 Å"], "other_endings": [], "bonding": "shortest distance across 2.26 Å (Zr–O, the film's atom first); contacts within 1.17 times their covalent radii and 0.7 Å of both atoms' shortest: Zr–O 5.2 per nm² at 2.26–2.43 Å", "structure": {"cell_A": [[3.687, 0.0, 0.0], [0.0, 15.606, 0.0], [0.0, 0.0, 53.76]], "symbols": "O Mo O O O O Mo O O Mo O O O O Mo O O Mo O O O O Mo O O Mo O O O O Mo O O Mo O O O O Mo O O Mo O O O O Mo O O Mo O O O O Mo O O Mo O O O O Mo O O Mo O O O O Mo O O Mo O O O O Mo O O Mo O O O O Mo O O Mo O O O O Mo O Zr O O Zr O O Zr O O Zr O O Zr O O Zr O O Zr O O Zr O O Zr O O Zr O O Zr O O Zr O O Zr O O Zr O O Zr O O Zr O O Zr O O Zr O O Zr O O Zr O O Zr O O Zr O O Zr O O Zr O O Zr O O Zr O O Zr O O Zr O O Zr O O Zr O O Zr O O Zr O O Zr O O", "substrate_atoms": 96, "positions_from_the_learned_potential_A": [[0.92, 0.11, 7.11], [0.92, 0.28, 8.76], [0.92, 2.02, 8.98], [2.76, 15.59, 9.3], [0.92, 3.9, 11.14], [2.76, 1.88, 11.44], [2.76, 3.61, 11.67], [2.77, 3.77, 13.33], [0.92, 1.82, 13.93], [0.92, 1.65, 15.59], [0.92, 3.82, 15.82], [2.77, 1.95, 16.13], [0.92, 1.95, 17.95], [2.77, 0.08, 18.25], [2.77, 2.25, 18.48], [2.77, 2.08, 20.14], [0.92, 0.13, 20.74], [0.92, 0.28, 22.4], [0.92, 2.01, 22.64], [2.76, 15.6, 23.01], [0.92, 3.92, 24.77], [2.77, 1.92, 25.17], [2.77, 3.65, 25.27], [2.76, 3.98, 26.95], [0.92, 4.01, 7.11], [0.92, 4.18, 8.76], [0.92, 5.92, 8.98], [2.76, 3.89, 9.3], [0.92, 7.8, 11.14], [2.76, 5.78, 11.44], [2.76, 7.51, 11.67], [2.77, 7.67, 13.33], [0.92, 5.72, 13.93], [0.92, 5.55, 15.59], [0.92, 7.72, 15.82], [2.77, 5.85, 16.13], [0.92, 5.85, 17.95], [2.77, 3.98, 18.25], [2.77, 6.15, 18.48], [2.77, 5.99, 20.14], [0.92, 4.04, 20.74], [0.92, 4.19, 22.4], [0.92, 5.92, 22.63], [2.76, 3.89, 22.99], [0.92, 7.82, 24.73], [2.76, 5.8, 25.08], [2.76, 7.54, 25.24], [2.77, 7.83, 26.9], [0.92, 7.92, 7.11], [0.92, 8.09, 8.76], [0.92, 9.82, 8.98], [2.76, 7.79, 9.3], [0.92, 11.71, 11.14], [2.76, 9.68, 11.44], [2.76, 11.41, 11.67], [2.77, 11.57, 13.33], [0.92, 9.62, 13.93], [0.92, 9.45, 15.59], [0.92, 11.62, 15.82], [2.77, 9.75, 16.13], [0.92, 9.75, 17.95], [2.77, 7.89, 18.25], [2.77, 10.05, 18.48], [2.77, 9.89, 20.14], [0.92, 7.94, 20.74], [0.92, 8.11, 22.39], [0.92, 9.85, 22.63], [2.76, 7.79, 22.92], [0.92, 11.71, 24.82], [2.76, 9.67, 24.89], [2.76, 11.35, 25.26], [2.76, 11.26, 26.96], [0.92, 11.82, 7.11], [0.92, 11.99, 8.76], [0.92, 13.72, 8.98], [2.76, 11.69, 9.3], [0.92, 0.0, 11.14], [2.76, 13.58, 11.44], [2.76, 15.31, 11.67], [2.77, 15.47, 13.33], [0.92, 13.52, 13.93], [0.92, 13.36, 15.59], [0.92, 15.52, 15.82], [2.77, 13.65, 16.13], [0.92, 13.66, 17.95], [2.77, 11.79, 18.25], [2.77, 13.95, 18.48], [2.77, 13.79, 20.14], [0.92, 11.84, 20.74], [0.92, 11.99, 22.39], [0.92, 13.73, 22.64], [2.76, 11.73, 22.97], [0.92, 15.6, 24.78], [2.76, 13.57, 25.17], [2.77, 15.3, 25.25], [2.77, 15.53, 26.94], [2.77, 15.53, 46.39], [0.92, 14.31, 46.65], [0.92, 11.57, 46.65], [0.92, 12.93, 45.06], [2.77, 11.65, 44.87], [2.77, 14.2, 44.87], [2.76, 15.53, 43.03], [0.92, 14.25, 43.11], [0.92, 11.61, 43.11], [0.92, 12.93, 41.36], [2.76, 11.64, 41.36], [2.76, 14.22, 41.36], [2.76, 15.53, 39.59], [0.92, 14.24, 39.59], [0.92, 11.62, 39.59], [0.92, 12.93, 37.83], [2.76, 11.64, 37.83], [2.76, 14.22, 37.83], [2.76, 15.53, 36.07], [0.92, 14.24, 36.07], [0.92, 11.62, 36.07], [0.92, 12.93, 34.3], [2.76, 11.64, 34.3], [2.76, 14.22, 34.3], [2.77, 15.57, 32.61], [0.92, 14.61, 32.63], [0.91, 11.98, 32.51], [0.92, 12.8, 30.53], [2.76, 11.38, 30.76], [2.76, 13.95, 30.77], [2.76, 15.36, 29.19], [0.92, 14.26, 28.99], [0.92, 11.52, 29.02], [2.77, 10.33, 46.39], [0.92, 9.11, 46.65], [0.92, 6.36, 46.65], [0.92, 7.73, 45.06], [2.77, 6.44, 44.87], [2.77, 9.0, 44.87], [2.76, 10.33, 43.03], [0.92, 9.05, 43.11], [0.92, 6.41, 43.11], [0.92, 7.73, 41.36], [2.76, 6.44, 41.36], [2.76, 9.02, 41.36], [2.76, 10.33, 39.59], [0.92, 9.04, 39.59], [0.92, 6.42, 39.59], [0.92, 7.73, 37.83], [2.76, 6.44, 37.83], [2.76, 9.02, 37.83], [2.76, 10.33, 36.07], [0.92, 9.04, 36.07], [0.92, 6.42, 36.07], [0.92, 7.73, 34.3], [2.76, 6.44, 34.3], [2.76, 9.02, 34.3], [2.78, 10.37, 32.6], [0.93, 9.42, 32.63], [0.92, 6.8, 32.48], [0.92, 7.58, 30.42], [2.77, 6.17, 30.72], [2.77, 8.74, 30.69], [2.77, 10.19, 29.14], [0.92, 9.08, 28.92], [0.93, 6.29, 28.89], [2.77, 5.13, 46.39], [0.92, 3.91, 46.65], [0.92, 1.16, 46.65], [0.92, 2.53, 45.06], [2.77, 1.24, 44.87], [2.77, 3.8, 44.87], [2.76, 5.13, 43.03], [0.92, 3.84, 43.11], [0.92, 1.21, 43.11], [0.92, 2.53, 41.36], [2.76, 1.24, 41.36], [2.76, 3.81, 41.36], [2.76, 5.13, 39.59], [0.92, 3.84, 39.59], [0.92, 1.21, 39.59], [0.92, 2.53, 37.83], [2.76, 1.24, 37.83], [2.76, 3.81, 37.83], [2.76, 5.13, 36.07], [0.92, 3.84, 36.07], [0.92, 1.21, 36.07], [0.92, 2.53, 34.3], [2.76, 1.24, 34.3], [2.76, 3.81, 34.3], [2.77, 5.18, 32.58], [0.92, 4.22, 32.63], [0.92, 1.57, 32.52], [0.92, 2.38, 30.53], [2.76, 0.99, 30.78], [2.76, 3.54, 30.76], [2.76, 4.89, 29.15], [0.92, 3.85, 29.04], [0.92, 1.11, 28.99]], "relaxed_positions_A": [[0.92, 0.11, 7.11], [0.92, 0.28, 8.76], [0.92, 2.02, 8.98], [2.76, 15.59, 9.3], [0.92, 3.9, 11.14], [2.76, 1.88, 11.44], [2.76, 3.61, 11.67], [2.77, 3.77, 13.33], [0.92, 1.82, 13.93], [0.92, 1.65, 15.59], [0.92, 3.82, 15.82], [2.77, 1.95, 16.13], [0.92, 1.95, 17.95], [2.77, 0.08, 18.25], [2.77, 2.25, 18.48], [2.77, 2.08, 20.14], [0.92, 0.13, 20.74], [0.92, 0.28, 22.4], [0.92, 2.02, 22.63], [2.76, 15.62, 22.98], [0.92, 3.89, 24.75], [2.76, 1.91, 25.16], [2.76, 3.66, 25.28], [2.76, 3.95, 26.95], [0.92, 4.01, 7.11], [0.92, 4.18, 8.76], [0.92, 5.92, 8.98], [2.76, 3.89, 9.3], [0.92, 7.8, 11.14], [2.76, 5.78, 11.44], [2.76, 7.51, 11.67], [2.77, 7.67, 13.33], [0.92, 5.72, 13.93], [0.92, 5.55, 15.59], [0.92, 7.72, 15.82], [2.77, 5.85, 16.13], [0.92, 5.85, 17.95], [2.77, 3.98, 18.25], [2.77, 6.15, 18.48], [2.77, 5.99, 20.14], [0.92, 4.04, 20.74], [0.92, 4.19, 22.4], [0.92, 5.92, 22.62], [2.76, 3.9, 22.97], [0.92, 7.8, 24.71], [2.76, 5.8, 25.07], [2.76, 7.55, 25.25], [2.76, 7.79, 26.91], [0.92, 7.92, 7.11], [0.92, 8.09, 8.76], [0.92, 9.82, 8.98], [2.76, 7.79, 9.3], [0.92, 11.71, 11.14], [2.76, 9.68, 11.44], [2.76, 11.41, 11.67], [2.77, 11.57, 13.33], [0.92, 9.62, 13.93], [0.92, 9.45, 15.59], [0.92, 11.62, 15.82], [2.77, 9.75, 16.13], [0.92, 9.75, 17.95], [2.77, 7.89, 18.25], [2.77, 10.05, 18.48], [2.77, 9.89, 20.14], [0.92, 7.94, 20.74], [0.92, 8.11, 22.4], [0.92, 9.85, 22.61], [2.76, 7.81, 22.9], [0.92, 11.69, 24.78], [2.76, 9.68, 24.92], [2.76, 11.4, 25.29], [2.76, 11.3, 26.98], [0.92, 11.82, 7.11], [0.92, 11.99, 8.76], [0.92, 13.72, 8.98], [2.76, 11.69, 9.3], [0.92, 0.0, 11.14], [2.76, 13.58, 11.44], [2.76, 15.31, 11.67], [2.77, 15.47, 13.33], [0.92, 13.52, 13.93], [0.92, 13.36, 15.59], [0.92, 15.52, 15.82], [2.77, 13.65, 16.13], [0.92, 13.66, 17.95], [2.77, 11.79, 18.25], [2.77, 13.95, 18.48], [2.77, 13.79, 20.14], [0.92, 11.84, 20.74], [0.92, 12.0, 22.4], [0.92, 13.74, 22.62], [2.76, 11.74, 22.94], [0.92, 15.56, 24.75], [2.76, 13.56, 25.17], [2.77, 15.32, 25.26], [2.76, 15.52, 26.95], [2.77, 15.56, 46.39], [0.92, 14.34, 46.65], [0.92, 11.6, 46.65], [0.92, 12.96, 45.06], [2.77, 11.68, 44.86], [2.77, 14.23, 44.86], [2.76, 15.56, 43.02], [0.92, 14.28, 43.1], [0.92, 11.64, 43.1], [0.92, 12.96, 41.35], [2.76, 11.67, 41.35], [2.76, 14.25, 41.35], [2.76, 15.56, 39.59], [0.92, 14.27, 39.59], [0.92, 11.65, 39.59], [0.92, 12.96, 37.83], [2.76, 11.67, 37.83], [2.76, 14.25, 37.83], [2.76, 15.56, 36.06], [0.92, 14.27, 36.06], [0.92, 11.65, 36.06], [0.92, 12.96, 34.3], [2.76, 11.67, 34.3], [2.76, 14.25, 34.3], [2.76, 15.59, 32.62], [0.92, 14.62, 32.59], [0.92, 11.99, 32.5], [0.92, 12.83, 30.56], [2.76, 11.42, 30.75], [2.76, 13.98, 30.76], [2.76, 15.38, 29.2], [0.92, 14.28, 28.97], [0.92, 11.55, 29.0], [2.77, 10.36, 46.39], [0.92, 9.14, 46.65], [0.92, 6.4, 46.65], [0.92, 7.76, 45.06], [2.77, 6.48, 44.86], [2.77, 9.03, 44.86], [2.76, 10.36, 43.02], [0.92, 9.08, 43.1], [0.92, 6.44, 43.1], [0.92, 7.76, 41.35], [2.76, 6.47, 41.35], [2.76, 9.05, 41.35], [2.76, 10.36, 39.59], [0.92, 9.07, 39.59], [0.92, 6.45, 39.59], [0.92, 7.76, 37.83], [2.76, 6.47, 37.83], [2.76, 9.05, 37.83], [2.76, 10.36, 36.06], [0.92, 9.07, 36.06], [0.92, 6.45, 36.06], [0.92, 7.76, 34.3], [2.76, 6.47, 34.3], [2.76, 9.05, 34.3], [2.77, 10.39, 32.61], [0.92, 9.43, 32.59], [0.92, 6.8, 32.46], [0.92, 7.61, 30.46], [2.76, 6.21, 30.71], [2.76, 8.77, 30.68], [2.76, 10.21, 29.16], [0.92, 9.11, 28.9], [0.92, 6.31, 28.89], [2.77, 5.16, 46.39], [0.92, 3.94, 46.65], [0.92, 1.19, 46.65], [0.92, 2.56, 45.06], [2.77, 1.27, 44.86], [2.77, 3.83, 44.86], [2.76, 5.16, 43.02], [0.92, 3.88, 43.1], [0.92, 1.24, 43.1], [0.92, 2.56, 41.35], [2.76, 1.27, 41.35], [2.76, 3.85, 41.35], [2.76, 5.16, 39.59], [0.92, 3.87, 39.59], [0.92, 1.25, 39.59], [0.92, 2.56, 37.83], [2.76, 1.27, 37.83], [2.76, 3.85, 37.83], [2.76, 5.16, 36.06], [0.92, 3.87, 36.06], [0.92, 1.25, 36.06], [0.92, 2.56, 34.3], [2.76, 1.27, 34.3], [2.76, 3.85, 34.3], [2.76, 5.21, 32.59], [0.92, 4.23, 32.58], [0.92, 1.57, 32.5], [0.92, 2.41, 30.56], [2.76, 1.03, 30.77], [2.76, 3.57, 30.75], [2.76, 4.92, 29.17], [0.92, 3.86, 29.01], [0.92, 1.13, 28.98]], "largest_force_eV_per_A": 0.059}, "notes_on_the_results": {"warnings": ["The slab of ZrO₂ carries a field, by which its levels are put 0.30 eV higher at the interface than in its middle. The values are less sure for that.", "The joined cell has next to no gap in r²SCAN, so the offsets depend on how the states there are filled."]}, "run_times": ["structure search with the learned potential PET-MAD and D3 (195 atoms): 884 s on 16 vCPUs (AMD EPYC).", "r²SCAN+rVV10 potentials and edges of a bulk crystal in our DFT code, 2 runs (3 to 16 atoms): 3 to 6 s each on 16 vCPUs (AMD EPYC).", "HSE06 band edges of a bulk crystal in our DFT code, 2 runs (3 to 16 atoms): 7 to 13 s each on 16 vCPUs (Intel Xeon).", "r²SCAN+rVV10 relaxation of a slab in our DFT code, 3 runs (96 to 195 atoms): 100 to 1,157 s each on 16 vCPUs (AMD EPYC, Intel Xeon).", "r²SCAN+rVV10 single point of a slab in our DFT code, 3 runs (96 to 195 atoms): 62 to 239 s each on 16 vCPUs (AMD EPYC, Intel Xeon)."]}